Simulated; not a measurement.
{"formula": "RbGaGeS4", "space_group": "P2_1", "property": "orbital make-up of the electronic states", "method": {"name": "r²SCAN+rVV10, with Löwdin's projections of the states", "program": "our DFT code", "known_error": "In our tests on 61 crystals, our DFT code and VASP agreed within 0.05 eV on a centre and 1 point on a share nine times in ten, but another choice of orbitals often changes a share by 10 to 60% of itself, and typically moves a centre by 0.1 eV, or by 0.3 for an early metal's d and 0.7 for a metal's p."}, "notes": ["Our DFT code projects the states on free atoms' orbitals, made orthogonal by Löwdin's method, and our own script averages over energy, so counts and shares are approximate.", "A shell's centre is the mean energy of the middle 80% of its filled states, over all its element's atoms, and its marks are the means around their 10% and 90% points. Its count includes its share of the bonds, so a formally empty shell has one too.", "Energies are from the valence-band top, and states are counted down to −17 eV. A shell may have gaps between its marks, so its centre is a mean and needn't be a level. Weight in a distant band can pull a mark far out, and the centre too.", "The shares of the highest filled and the lowest empty state are means over any states that are degenerate with them. Those within 0.3 eV can differ, since a flatter band nearby can outweigh that state.", "The rest of the states lies in shells that aren't named, such as most elements' outer s, or in no orbital, as between the atoms. Most metals' empty p shells aren't projected on, so their neighbours' counts and shares take in part of that weight.", "These states are calculated without spin–orbit coupling, which would split Rb 4p.", "The remaining notes are on the crystal's structure and ground state.", "The gap in r²SCAN+rVV10 is typically 20 to 30% too narrow, by our tests."], "structure": {"cell": {"a": 6.863, "b": 16.186, "c": 7.325, "beta": 112.23}, "sites": [["Rb", "2a", 0.0214, 0, 0.1705], ["Rb", "2a", 0.4588, 0.7962, 0.816], ["Ga", "2a", 0.0875, 0.6717, 0.2851], ["Ga", "2a", 0.3342, 0.4841, 0.4766], ["Ge", "2a", 0.1784, 0.3184, 0.5387], ["Ge", "2a", 0.4174, 0.1232, 0.7342], ["S", "2a", 0.0862, 0.8085, 0.361], ["S", "2a", 0.09, 0.3932, 0.2651], ["S", "2a", 0.2239, 0.6006, 0.566], ["S", "2a", 0.241, 0.1345, 0.9294], ["S", "2a", 0.2631, 0.6643, 0.0762], ["S", "2a", 0.282, 0.1981, 0.4555], ["S", "2a", 0.3959, 0.9942, 0.6311], ["S", "2a", 0.4315, 0.3964, 0.7473]], "relaxed_in": "r²SCAN+rVV10", "starting_structure": "a guess, made by putting other elements into another crystal's structure, and relaxing or resizing it with learned potentials"}, "values": {"filled_shells": {"Rb 4p": {"electrons_per_atom": 6.0, "centre_eV": -9.75, "lower_mark_eV": -9.8, "upper_mark_eV": -9.7}, "Ga 4s": {"electrons_per_atom": 0.9, "centre_eV": -7.15, "lower_mark_eV": -13.2, "upper_mark_eV": -4.1}, "Ga 4p": {"electrons_per_atom": 1.7, "centre_eV": null, "lower_mark_eV": null, "upper_mark_eV": -1.5}, "Ge 4s": {"electrons_per_atom": 1.2, "centre_eV": -9.67, "lower_mark_eV": -14.2, "upper_mark_eV": -6.1}, "Ge 4p": {"electrons_per_atom": 2.2, "centre_eV": null, "lower_mark_eV": null, "upper_mark_eV": -2.3}, "S 3p": {"electrons_per_atom": 4.7, "centre_eV": -1.89, "lower_mark_eV": -5.1, "upper_mark_eV": -0.4}}, "shares_within_0.3_eV_of_the_valence_band_top_percent": {"S 3p": 97, "the rest": 2}, "shares_within_0.3_eV_of_the_conduction_band_bottom_percent": {"S 3p": 44, "Ge 4s": 30, "Ga 4p": 4, "Ge 4p": 4, "Ga 4s": 2, "the rest": 15}, "shares_of_the_highest_filled_state_percent": {"S 3p": 98, "the rest": 2}, "shares_of_the_lowest_empty_state_percent": {"S 3p": 45, "Ge 4s": 31, "Ga 4p": 4, "Ge 4p": 3, "Ga 4s": 1, "the rest": 15}}, "ground_state": {"method": "r²SCAN+rVV10", "program": "our DFT code", "energy_above_hull_meV_per_atom": 0, "magnetic_order": "none"}, "notes_on_the_results": {"notes": ["Part of Ga 4p lies far down, among the s bands, which pull its lower mark down to −12.7 eV, and can pull its centre too, which comes out at −5.74 eV, so neither is given as a value.", "Part of Ge 4p lies far down, among the s bands, which pull its lower mark down to −12.5 eV, and can pull its centre too, which comes out at −5.97 eV, so neither is given as a value.", "The highest energy at which Rb 4p holds most of the states is −9.66 eV, and the next band begins 1.90 eV above that."]}, "run_times": {"this_property": ["Our DFT code, r²SCAN+rVV10 single point with density of states (28 atoms, 48 k-points, 288-point k-mesh for the density of states): 8.4 min on 16 vCPUs (Intel Xeon)."]}}